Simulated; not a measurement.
{"formula": "LiPa2Pt3", "space_group": "C2/m", "property": "orbital make-up of the electronic states", "method": {"name": "r²SCAN, with Löwdin's projections of the states", "program": "our DFT code", "known_error": "In our tests on 61 crystals, our DFT code and VASP agreed within 0.05 eV on a centre and 1 point on a share nine times in ten, but another choice of orbitals often changes a share by 10 to 60% of itself, and typically moves a centre by 0.1 eV, or by 0.3 for an early metal's d and 0.7 for a metal's p."}, "notes": ["Our DFT code projects the states on free atoms' orbitals, made orthogonal by Löwdin's method, and our own script averages over energy, so counts and shares are approximate.", "A shell's centre is the mean energy of the middle 80% of its filled states, over all its element's atoms, and its marks are the means around their 10% and 90% points. Its count includes its share of the bonds, so a formally empty shell has one too.", "Energies are from the Fermi level, and states are counted down to −12 eV, or −17 for Pa 6d. A shell may have gaps between its marks, so its centre is a mean and needn't be a level. Weight in a distant band can pull a mark far out, and the centre too.", "In reality the 5f states of Pa are much changed by spin–orbit coupling and by correlation, which are left out, so their figures are only a rough guide.", "Densities of states are of both spins, and are converged to about 5%, except beside narrow peaks and in dips. Those at the Fermi level are averaged over about 0.1 eV, so beside a steep edge they take in its tail.", "The rest of the states lies in shells that aren't named, such as most elements' outer s, or in no orbital, as between the atoms. Most metals' empty p shells aren't projected on, so their neighbours' counts and shares take in part of that weight.", "The d shell of Pa is wide enough to take in part of the neighbours' states, so its weight in the filled states and at the Fermi level can be too high.", "These states are calculated without spin–orbit coupling, which would split Pt 5d.", "The remaining notes are on the crystal's structure and ground state.", "Few compounds of Pa have been made, so a missing competing phase is likelier than usual.", "DFT can miss strong correlation in the 5f bands of protactinium, so the real states at the Fermi level may be quite different."], "values": {"filled_shells": {"Pa 6d": {"electrons_per_atom": 3.2, "centre_eV": -3.35, "lower_mark_eV": -5.8, "upper_mark_eV": -0.5}, "Pa 5f": {"electrons_per_atom": 1.6, "centre_eV": -1.84, "lower_mark_eV": -4.6, "upper_mark_eV": -0.1}, "Pt 5d": {"electrons_per_atom": 8.7, "centre_eV": -4.19, "lower_mark_eV": -5.4, "upper_mark_eV": -2.8}}, "states_at_the_fermi_level_per_eV_per_atom": 0.88, "mean_states_per_eV_per_atom_in_ranges_from_the_fermi_level": {"−1.5 to 0 eV": 0.53, "−0.3 to 0 eV": 0.72, "0 to 0.3 eV": 1.29, "0 to 1.5 eV": 2.98}, "shares_at_the_fermi_level_percent": {"Pa 5f": 61, "Pa 6d": 23, "Pt 5d": 5, "the rest": 11}, "states_at_the_fermi_level_per_eV_per_atom_of_its_element": {"Pa 6d": 0.61, "Pa 5f": 1.62, "Pt 5d": 0.089}}, "structure": {"cell": {"a": 9.8, "b": 4.255, "c": 5.647, "beta": 98.03}, "sites": [["Li", "2a", 0, 0, 0], ["Pa", "4i", 0.3208, 0, 0.2762], ["Pt", "2c", 0, 0, 0.5], ["Pt", "4i", 0.3781, 0, 0.7911]], "relaxed_in": "r²SCAN", "starting_structure": "a guess, made by putting other elements into another crystal's structure, and relaxing or resizing it with learned potentials"}, "ground_state": {"method": "r²SCAN", "program": "our DFT code", "energy_above_hull_meV_per_atom": 0, "magnetic_order": "none"}, "notes_on_the_results": {"notes": ["Within 1.5 eV of the Fermi level the density of states, per eV and atom and averaged over about 0.1 eV, is highest (5.64) at +0.90 eV. It stays above half of that from +0.63 to +1.28 eV. Within 1.5 eV of the Fermi level it is lowest (0.24) at −1.45 eV."]}, "run_times": {"this_property": ["Our DFT code, r²SCAN single point with density of states (6 atoms, 567 k-points, 3,468-point k-mesh for the density of states): 40 s on 16 vCPUs (Intel Xeon)."]}}